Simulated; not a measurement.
{"formula": "KCmGeS4", "space_group": "P2_1", "property": "effective masses", "method": {"name": "r²SCAN+rVV10 without spin–orbit coupling or phonons, as the bare bands' conductivity masses, averaged over each edge's carriers at 300 K", "program": "The DFT code and BoltzTraP2 26.3.1", "known_error": "We have no test on magnets or on f bands, whose masses depend strongly on the functional."}, "notes": ["A carrier's mass is the harmonic mean over directions.", "The distance to the next band is the least at one k-point, among the states within 0.1 eV of the edge.", "The moments are held in their order, which a real crystal may have lost at 300 K. Another order, even of nearly the same energy, can halve or double a heavy mass.", "In reality an actinide's 5f bands are much changed by spin–orbit coupling and by correlation, which are left out, so the figures for any edge that is made of them are only a rough guide.", "Coordinates of k are in the reciprocal axes of the conventional cell.", "The remaining notes are on the crystal's structure and ground state.", "Nearly all the compounds of Cm from which the hull is built are copies of like elements' compounds, so a missing competing phase is likelier than usual.", "The gap in r²SCAN+rVV10 is typically 20 to 30% too narrow, by our tests.", "r²SCAN+rVV10 can choose the wrong magnetic order, or give one to a crystal that really has none."], "values": {"electron_mass_mₑ": 1.5, "electron_masses_by_direction_mₑ": {"along b": 0.74, "at 5° from a": 1.8, "at 5° from the normal to the ab plane": 10}, "electron_density_of_states_mass_mₑ": 1.9, "effective_density_of_conduction_states_at_300_K_per_cm3": 6.4e+19, "conduction_bottom_at": "zone-boundary point k = (0.5, 0, 0)", "distance_to_the_next_conduction_band_of_its_spin_eV": 0.16, "hole_mass_mₑ": 0.95, "hole_masses_by_direction_mₑ": {"along b": 0.35, "at 6° from a": 4.4, "at 6° from the normal to the ab plane": 23}, "hole_density_of_states_mass_mₑ": 2.3, "effective_density_of_valence_states_at_300_K_per_cm3": 8.5e+19, "valence_top_at": "Γ", "distance_to_the_next_valence_band_of_its_spin_eV": 0.06}, "structure": {"cell": {"a": 6.538, "b": 6.676, "c": 8.539, "beta": 107.76}, "sites": [["K", "2a", 0.2354, 0, 0.4361], ["Cm", "2a", 0.27, 0.0144, 0.9469], ["Ge", "2a", 0.28, 0.4812, 0.1816], ["S", "2a", 0.0754, 0.4244, 0.9261], ["S", "2a", 0.0803, 0.4788, 0.3445], ["S", "2a", 0.4736, 0.742, 0.7726], ["S", "2a", 0.4838, 0.7518, 0.2115]], "relaxed_in": "r²SCAN+rVV10", "starting_structure": "a guess, made by putting other elements into another crystal's structure, with its cell estimated from like compounds, by learned potentials and a fit to DFT's volumes"}, "ground_state": {"method": "r²SCAN+rVV10", "program": "dft", "energy_above_hull_meV_per_atom": 0, "magnetic_order": "antiferromagnetic"}, "run_times": {"this_property": ["r²SCAN+rVV10 single point with band energies, 5 runs (14 atoms, 120 k-points, spin-polarised): from 3.3 min (bands at 73 k-points) to 6.9 min (bands at 320 k-points) on 16 vCPUs (Intel Xeon), summing to 24 min.", "BoltzTraP2, band interpolation and Boltzmann transport (14 atoms, 20 bands, 596 irreducible k-points): 15 s on 4 vCPUs (AMD EPYC).", "Together these used 6.5 vCPU-hours."]}}